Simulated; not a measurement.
{"series": "Core-level shifts of Al in wurtzite GaN", "what_changes": "its site, its partner and the charge", "about": "These values are gathered from the members' own records, and the series may have further members that aren't given here. A pair of members is compared in the methods that have both. The methods disagree on it if two put it in opposite orders, each by more than any stated margin, and it's otherwise too close to tell if one is within that margin. Signs are counted likewise. A percentage is null where the mean size is within the margin. Agreement between methods doesn't show that they're right.", "quantities": [{"quantity": "its Al 2p shift, against the line of Al_Ga(0) in the same crystal, in eV", "methods_and_checks": ["Each is a ΔSCF shift in VASP, with a whole core hole, on r²SCAN's structure in a cell of 156 sites, and is positive for a higher binding energy. A small v is a vacancy. This method missed its lab check: r²SCAN's shifts of hosts' atoms were a mean 56% off those measured for the same bonds at surfaces, at interfaces and in films, mostly too large at charged defects and too small at neutral ones, and its shifts of guests were 89% off. That of Si–H in silicon had the wrong sign, and no metal's line was checked. In our tests on a few gas molecules, the frozen core of this PAW file for Al put two Al 2p shifts a mean 0.15 eV (12%) off all-electron ΔSCF's in PySCF."], "members": [{"member": "Al_Ga–Al_Ga(0)", "note": "The Al has 4 N at 1.89 to 1.90 Å.", "r²SCAN": 0.03, "HSE06": 0.03, "PBEsol": 0.03}, {"member": "Al_Ga–Be_Ga(-1)", "note": "The Al has 4 N at 1.88 to 1.93 Å.", "r²SCAN": -0.46, "HSE06": -0.47, "PBEsol": -0.45}, {"member": "Al_Ga–Be_i(+2)", "note": "The Al has 4 N at 1.83 to 1.95 Å and 1 Be at 2.24 Å.", "r²SCAN": 1.16, "HSE06": 1.19, "PBEsol": 1.12}, {"member": "Al_Ga–Ca_Ga(-1)", "note": "The Al has 4 N at 1.83 to 1.91 Å.", "r²SCAN": -0.59, "HSE06": -0.59, "PBEsol": -0.57}, {"member": "Al_Ga–Cd_Ga(-1)", "note": "The Al has 4 N at 1.84 to 1.91 Å.", "r²SCAN": -0.57, "HSE06": -0.57, "PBEsol": -0.55}, {"member": "Al_Ga–F_N(+2)", "note": "The Al has 3 N at 1.85 to 1.86 Å and 1 F at 1.88 Å.", "r²SCAN": 1.53, "HSE06": 1.57, "PBEsol": 1.47}, {"member": "Al_Ga–F_N(0)", "note": "The Al has 1 F at 1.75 Å and 3 N at 1.85 to 1.86 Å.", "r²SCAN": 0.58, "HSE06": 0.59, "PBEsol": 0.53}, {"member": "Al_Ga–F_i(+1)", "note": "The Al has 1 F at 1.79 Å and 3 N at 1.85 to 1.87 Å.", "r²SCAN": 1.03, "HSE06": 1.05, "PBEsol": 0.98}, {"member": "Al_Ga–F_i(-1)", "note": "The Al has 1 F at 1.81 Å and 4 N at 1.95 to 1.97 Å.", "r²SCAN": -0.25, "HSE06": -0.27, "PBEsol": -0.29}, {"member": "Al_Ga–Ge_Ga(+1)", "note": "The Al has 4 N at 1.88 to 1.94 Å.", "r²SCAN": 0.5, "HSE06": 0.51, "PBEsol": 0.49}, {"member": "Al_Ga–H_i(+1)", "note": "The Al has 4 N at 1.87 to 1.90 Å.", "r²SCAN": 0.39, "HSE06": 0.4, "PBEsol": 0.38}, {"member": "Al_Ga–H_i(-1)", "note": "The Al has 1 H at 1.76 Å and 4 N at 1.92 to 1.99 Å.", "r²SCAN": -0.63, "HSE06": -0.64, "PBEsol": -0.64}, {"member": "Al_Ga–In_Ga(0)", "note": "The Al has 4 N at 1.87 to 1.90 Å.", "r²SCAN": -0.07, "HSE06": -0.06, "PBEsol": -0.06}, {"member": "Al_Ga–Li_Ga(-2)", "note": "The Al has 4 N at 1.82 to 1.91 Å.", "r²SCAN": -1.02, "HSE06": -1.04, "PBEsol": -1.0}, {"member": "Al_Ga–Li_i(+1)", "note": "The Al has 4 N at 1.89 to 1.92 Å.", "r²SCAN": 0.44, "HSE06": 0.45, "PBEsol": 0.43}, {"member": "Al_Ga–Mg_Ga(-1)", "note": "The Al has 4 N at 1.85 to 1.91 Å.", "r²SCAN": -0.53, "HSE06": -0.54, "PBEsol": -0.51}, {"member": "Al_Ga–N_i(+3)", "note": "The Al has 5 N at 1.86 to 2.19 Å and 3 Ga at 2.68 Å.", "r²SCAN": 1.67, "HSE06": 1.73, "PBEsol": 1.58}, {"member": "Al_Ga–N_i(-1)", "note": "The Al has 5 N at 1.85 to 1.96 Å.", "r²SCAN": -0.71, "HSE06": -0.73, "PBEsol": -0.71}, {"member": "Al_Ga–O_N(+1)", "note": "The Al has 3 N at 1.87 to 1.88 Å and 1 O at 1.90 Å.", "r²SCAN": 0.92, "HSE06": 0.94, "PBEsol": 0.88}, {"member": "Al_Ga–Sc_Ga(0)", "note": "The Al has 4 N at 1.88 to 1.91 Å.", "r²SCAN": -0.06, "HSE06": -0.05, "PBEsol": -0.06}, {"member": "Al_Ga–Si_Ga(+1)", "note": "The Al has 4 N at 1.88 to 1.95 Å.", "r²SCAN": 0.57, "HSE06": 0.58, "PBEsol": 0.55}, {"member": "Al_Ga–Sn_Ga(+1)", "note": "The Al has 4 N at 1.87 to 1.91 Å.", "r²SCAN": 0.43, "HSE06": 0.44, "PBEsol": 0.42}, {"member": "Al_Ga–Zn_Ga(-1)", "note": "The Al has 4 N at 1.85 to 1.91 Å.", "r²SCAN": -0.53, "HSE06": -0.54, "PBEsol": -0.51}, {"member": "Al_Ga–v_Ga(-3)", "note": "The Al has 4 N at 1.79 to 1.93 Å.", "r²SCAN": -1.53, "HSE06": -1.55, "PBEsol": -1.49}], "agreement": {"margin": 0.1, "all methods": {"on_each_member's_sign": {"agree": 21, "disagree": 0, "too_close_to_tell": 3}, "on_each_pair's_order": {"agree": 249, "disagree": 0, "too_close_to_tell": 27}}, "HSE06 against r²SCAN": {"on_each_member's_sign": {"agree": 21, "disagree": 0, "too_close_to_tell": 3}, "on_each_pair's_order": {"agree": 251, "disagree": 0, "too_close_to_tell": 25}, "mean_difference": 0.00542, "mean_absolute_difference_as_percent_of_the_mean_size": 2.3, "mean_absolute_difference_in_changes_between_members_as_percent_of_their_mean_size": 2.3}, "PBEsol against r²SCAN": {"on_each_member's_sign": {"agree": 21, "disagree": 0, "too_close_to_tell": 3}, "on_each_pair's_order": {"agree": 249, "disagree": 0, "too_close_to_tell": 27}, "mean_difference": -0.0117, "mean_absolute_difference_as_percent_of_the_mean_size": 3.7, "mean_absolute_difference_in_changes_between_members_as_percent_of_their_mean_size": 3.8}}}]}